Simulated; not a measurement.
{"series": "Cu in place of Co at the dislocations of Co", "what_changes": "the dislocation", "about": "These values are gathered from the members' own records, and the series may have further members that aren't given here. A pair of members is compared in the methods that have both. The methods disagree on it if two put it in opposite orders, each by more than any stated margin, and it's otherwise too close to tell if one is within that margin. Signs are counted likewise. A percentage is null where the mean size is within the margin. Agreement between methods doesn't show that they're right.", "quantities": [{"quantity": "the binding energy at the best place found, in eV (positive for attraction)", "methods_and_checks": ["Plane-wave PAW DFT, on periodic arrays of dislocations 1 to 4 nm apart. PBEsol relaxed the structures, or RPBE those of Fe, Co and Ni, and the other methods are single points. This kind of calculation narrowly missed its check against measurements. r²SCAN gave 9 of 13 bindings within a factor of 1.5 (median error 18%), while H in Al, N in Fe, O in Ta and Ag in Al were 36 to 70% too weak. Differences between like cases had 13 of 16 signs right, but a median error of 53%, where 50% was allowed. That covers only the hosts Al, Fe, Ni, Cu, Ag, Ta and W."], "members": [{"member": "basal ⟨a⟩ edge dislocation", "note": "Its record lists doubts.", "RPBE": 0.12, "r²SCAN": -0.04}, {"member": "prismatic ⟨a⟩ edge dislocation", "note": "Its record lists doubts."}]}]}